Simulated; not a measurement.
{"property": "local vibrational modes of a defect", "host": "β-Ga₂O₃", "formula": "Ga2O3", "defect": "S on a site of O paired with an interstitial H", "symbol": "S_O–H_i", "charge": "+1", "space_group_of_the_host": "C2/m", "series": ["Local modes of an interstitial H paired with another defect, in β-Ga₂O₃", "Local modes of S_O–H_i in β-Ga₂O₃, by charge", "Local modes of S_O–H_i(+1) across hosts"], "method": "Every value is calculated by DFT, and not measured, in the plane-wave PAW program VASP 6.6.1, and is in the meta-GGA r²SCAN unless it's under another method's name. The cell has 80 sites, on the lattice of r²SCAN in our DFT code, with one mean-value k-point, a cutoff of 500 eV and the PAW files Ga_d_GW, H_GW, O_GW_new and S_GW. Its charge has a uniform background, and its forces no correction for that. Each run began with a rough one in PBEsol, from neutral atoms, whose mismatch in charge can set off a BRMIX warning there. The form and spin that it starts from were the lowest at this charge in HSE06, in a search of many sites, shapes and spins in our DFT code, on an earlier build, in which this charge is stable for some Fermi levels. That leaves out states whose carrier spreads into the host's bands. Such a search misses a lower form in about 4% of cases. r²SCAN relaxed that start, and moved the light atom (H#1) by ±0.02 Å along three axes. The other force constants began as the perfect supercell's in r²SCAN, with guessed springs for new bonds. Those that a local mode needs were then calculated, by further moves along it, until at least 95% of it lay along calculated moves. That analysis is by our own code. To compare methods, the screened hybrid HSE06 and the GGAs PBEsol and RPBE were each set to relax the defect in that cell, and to move it there along the highest of those modes, up to three (only the highest of a degenerate set), allowing for a small change in their shape. All keep that one lattice. Each method's own would change its values. A stretch's anharmonic levels solve Schrödinger's equation on r²SCAN's curve along that mode alone. That leaves out its coupling to bends, rotation and the neighbours' own motion, which matters most for H between two atoms or in a strong hydrogen bond. There is no dispersion term, spin–orbit coupling, temperature or zero-point expansion of the lattice.", "lab_check": "For modes of H, r²SCAN passed a check against 43 measured lines, mostly stretches, in Si, Ge, III–V and II–VI compounds and oxides. Taking the anharmonic fundamental where one is given, it was 3.3% off on average and 12% at worst, and its changes between defects in one host were 15% off, with the right sign in all 61 that were over 3%. Ten of those stretches have only a harmonic value, which was 5% too high on average. With the same anharmonic shifts, HSE06 was about 4% off (mostly too high), PBEsol 6% (mostly too low) and RPBE 3%. Over both H and heavier atoms, 45 isotope shifts were 4.6% off. Most of the measured lines were read in abstracts, reviews and tables, and no mode in a gap of the host's bands was among them.", "known_error": "In 95 defects in oxides, nitrides and other crystals with wide gaps, a cell of about twice this size changed local modes by 0.5% on average and 2.6% at most, but for one that relaxed otherwise. A 2×2×2 k-mesh changed those of about 120 defects by 0.2% on average and 3% at most. Harder PAW files at 950 eV changed 115 defects' modes by 0.5% on average and 7% at most. Moving every atom changed three defects' by at most 0.2%. A mode near a band's edge can count as local in one cell and not in another, and one can be missed if it's weakly localised, above all in a gap, or if it lies mostly on a displaced neighbour. Under 1,000 cm⁻¹ HSE06's values, which come from its forces, are now and then rough. ", "definitions": "A local mode here lies outside the perfect crystal's phonon bands (over 1% above their top, or in a gap and 2.5% clear of them), and has at least 30% of its kinetic energy on the light atoms and their neighbours. The defect's other atoms may have modes of their own, which are given apart, and only where they were calculated and lie over 2% above the bands. The point group is that of the atoms within about 3 Å of the defect, to 0.05 Å. Modes that it makes degenerate are given as one, at their mean, since the cell's shape and its k-points can split them, and can lower the point group too. Wavenumbers are harmonic unless they're called anharmonic, and are for each element's commonest isotope. Whether a mode shows in infrared absorption or Raman scattering isn't calculated. A light atom's force constants and own wavenumbers are with every other atom held, along its three principal axes, and aren't lines of a spectrum. Its quartiles are those of the wavenumbers among which its kinetic energy along that axis is shared once all atoms move. Inside the host's bands these are rough, since they rest mostly on the perfect crystal's force constants, and are no sharp lines. A small v is a vacancy.", "notes": ["In the search r²SCAN preferred a somewhat different structure, so in r²SCAN this one may be metastable."], "structure_in_r²SCAN": {"shape": "One H lies between the sites, with 1 O at 0.98 Å. One S lies 0.40 Å from a 3-fold site of O, with 1 H at 2.07 Å, 3 Ga at 2.19 to 2.30 Å and 1 O at 2.83 Å. Those two atoms are 2.07 Å apart.", "point_group": "C1", "atoms_Å": {"H#1": "0.000 0.000 0.000", "O#2": "-0.966 -0.113 0.105", "S#3": "1.144 1.462 -0.923", "O#4": "1.513 -1.602 -1.055"}, "largest_force_left_eV/Å": 0.004}, "electrons_in_r²SCAN": {"net_spin_μB": 0, "least_gap_within_one_spin_at_the_k_point_eV": 3.76, "energies_of_other_net_spins_above_it_unrelaxed_eV": {"2 μB": 3.87}}, "top_of_the_host's_phonon_bands_in_r²SCAN": "809 cm⁻¹, from the force constants of a perfect cell of 170 sites. Those lack the long-range field of the longest longitudinal optical waves, which may lie higher, or in a gap. Without that field a gap among the optical bands can also close, and a mode in it then isn't listed.", "local_modes": [{"r²SCAN_wavenumber_cm⁻¹": 3451, "degeneracy": 1, "lies": "327% above the host's phonon bands", "motion": "It mainly stretches O#2–H#1.", "shares_of_its_kinetic_energy": {"H#1": 0.94, "O#2": 0.06}, "moves_for_a_longest_of_1": {"H#1": "0.99 0.08 -0.07", "O#2": "-0.06 -0.01 0.01"}, "changes_of_bonds_with_those_moves": {"H#1–O#2": 1.06}, "isotopes_in_r²SCAN": [{"change": "D in place of H at H#1", "wavenumber_cm⁻¹": 2510, "shift_cm⁻¹": -941.6, "ratio_of_H's_to_D's": 1.375}, {"change": "¹⁸O in place of ¹⁶O at O#2", "wavenumber_cm⁻¹": 3441, "shift_cm⁻¹": -10.8}], "anharmonic_in_r²SCAN": {"fundamental_cm⁻¹": "not given, as the stretch pulls on the neighbours too hard for one coordinate to describe it, which makes its harmonic value rough too", "change_in_O#2–H#1_in_Å_and_energy_in_eV": ["-0.258 2.906", "-0.129 0.487", "0.000 0.000", "0.129 0.252", "0.258 0.748", "0.387 1.263", "0.516 1.714"]}, "by_method_cm⁻¹": {"r²SCAN": 3451, "HSE06": 3570, "PBEsol": 3248, "RPBE": 3369}, "methods'_range_as_%_of_their_mean": 9.4}, {"r²SCAN_wavenumber_cm⁻¹": 1001, "degeneracy": 1, "lies": "24% above the host's phonon bands", "motion": "H#1 moves across its bond to O#2: a bend, or wag.", "shares_of_its_kinetic_energy": {"H#1": 0.93, "O#2": 0.05}, "moves_for_a_longest_of_1": {"H#1": "-0.08 -0.02 -1.00", "O#2": "-0.01 -0.01 0.06"}, "isotopes_in_r²SCAN": [{"change": "D in place of H at H#1", "no_value": "It then mixes with other modes, or no longer counts as local."}, {"change": "¹⁸O in place of ¹⁶O at O#2", "wavenumber_cm⁻¹": 998, "shift_cm⁻¹": -2.5}], "by_method_cm⁻¹": {"r²SCAN": 1001, "HSE06": 1009, "PBEsol": 973, "RPBE": 987}, "methods'_range_as_%_of_their_mean": 3.6}], "light_atoms_in_r²SCAN": [{"atom": "H#1", "neighbours_Å": {"O#2": 0.978}, "nearest_N_O_or_F_that_it_faces": "O#4, at 2.44 Å from it and 3.12 Å from O#2, with an angle of 126° at the H", "principal_axes": [{"axis": "-0.99 -0.08 0.07", "force_constant_eV/Å²": 41.7, "own_wavenumber_cm⁻¹": 3354, "quartiles_cm⁻¹": [3450, 3450, 3450]}, {"axis": "0.06 0.04 1.00", "force_constant_eV/Å²": 3.53, "own_wavenumber_cm⁻¹": 976, "quartiles_cm⁻¹": [1000, 1000, 1000]}, {"axis": "-0.08 1.00 -0.03", "force_constant_eV/Å²": 1.54, "own_wavenumber_cm⁻¹": 644, "quartiles_cm⁻¹": [560, 680, 720]}], "harmonic_zero_point_energy_saved_by_D_meV": 88}], "bonds_by_method_Å": {"H#1–O#2": {"r²SCAN": 0.978, "HSE06": 0.972, "PBEsol": 0.997, "RPBE": 0.985}, "H#1···O#4": {"r²SCAN": 2.443, "HSE06": 2.466, "PBEsol": 2.436, "RPBE": 2.361}}, "host_crystal": {"primitive_cell_Å": ["0.0000 3.0398 0.0000", "-1.3888 0.0000 5.6410", "6.1283 -1.5199 0.0022"], "supercell_matrices": {"80 sites": [[-1, 1, -1], [2, 0, -1], [-3, -1, -1]]}}, "run_times": ["r²SCAN relaxation, force constants and local modes, in VASP, in the small cell (81 atoms): 4,146 s on 16 vCPUs (AMD EPYC).", "HSE06 relaxation and displacements, in VASP, in the small cell (81 atoms): 2,464 s on 32 vCPUs (Intel Xeon).", "PBEsol relaxation and displacements, in VASP, in the small cell (81 atoms): 502 s on 16 vCPUs (AMD EPYC).", "RPBE relaxation and displacements, in VASP, in the small cell (81 atoms): 648 s on 16 vCPUs (Intel Xeon).", "r²SCAN single point at another spin, in VASP, in the small cell (81 atoms): 368 s on 16 vCPUs (AMD EPYC)."]}